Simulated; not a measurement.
{"material": "P2₁/m Pt₆Si₅(001) on I4₁/a SrAu₂O₄(100)", "family": "metals on semiconductors and insulators", "design": {"substrate": "SrAu2O4", "film": "Pt6Si5", "fit": 1}, "method": "One abrupt interface between two stoichiometric slabs in vacuum, at 0 K, with the film strained to the substrate. Indices are on the axes of each space group's standard setting. Each crystal was relaxed beforehand in r²SCAN+rVV10 in VASP. The learned potential PET-MAD ranked its faces and endings, and with D3 chose the arrangement, and but for magnetic metals and some other magnets set the film's thinning and inner displacements and each slab's far face, which DFT holds as they are. r²SCAN+rVV10 in our DFT code (PAW, 480 eV, dipole correction) relaxed up to 6 Å on each side of the interface, and the same atoms of each slab alone, for up to three pairs of endings. The values are those of the pair with the highest work of separation less the cost of its two cuts, which is the potential's less what the bare slabs gain in DFT. Band edges are those of the unstrained bulk crystals in HSE06, plus any spin–orbit shift from r²SCAN in VASP, lined up by the atoms' potentials in each slab's middle, and followed to the interface along any field there.", "check_against_measurements": {"summary": "The barriers were compared with published measurements on 249 pairs, whatever face was measured and with a pair's two barriers related by its measured gap, and were 0.45 eV off for electrons and 0.53 for holes (root mean square), with the largest misses on wide gaps. Their differences between two substrates under one metal beat predicting none, though for electrons only narrowly without the gaps of over 5 eV, but those between two metals on one substrate didn't: they were 0.44 eV off against 0.38, though 70% of those measured at 0.2 eV or more had the right sign. The works were compared with those of 62 pairs, mostly from liquid drops on ceramics or glass and then raised by 28% (the median by which the solid metals' calculated surface energies exceed their liquids' measured surface tensions), and were 0.76 J/m² too high on average, most of all on nitrides, SiC and diamond, and their differences were worse than predicting none (1.04 against 0.54 J/m²). The dipole is unchecked. Where two metals' barriers were calculated to differ by 0.65 eV or more, the measured difference was typically a third of that, so a ranking of metals is the calculation's, and may not hold in real contacts. The 25 electron barriers that were calculated at 0.6 eV or less, with 1.5 eV or more for holes, were 0.5 eV too low on average. About a fifth of the library was added after this comparison: most of its magnets, ordered alloys and semimetals, every crystal of over 24 atoms, and those with Pr, Nd or a noble gas. Eleven electron barriers with those metals, seven of them Cr's, were then 0.77 eV off, or 0.43 without Cr on BN, which was 2.2 eV too low. Three more were stopped unfinished.", "properties": {"electron barrier": {"bar": "missed, with an error in a change of substrate of 0.63 eV, against a bar of 0.40 and 1.31 for predicting no change", "least_change_taken_as_resolved": "0.65 eV"}, "hole barrier": {"bar": "missed, with an error in a change of substrate of 0.80 eV, against a bar of 0.40 and 1.71 for predicting no change", "least_change_taken_as_resolved": "0.8 eV"}}, "failed": {"a barrier's change between two metals on one substrate": "an error of 0.44 eV, against a bar of 0.40 and 0.38 for predicting no change", "work of separation": "an error in a change of 1.04 J/m², against a bar of 0.45 and 0.54 for predicting no change"}}, "known_limit": "Against measurements of liquid metals on crystals with a gap, this method's works of separation did worse than predicting no change. They are those of ideal, clean faces, and can be many times the measured ones, above all on diamond, SiC and nitrides. Our DFT code often warns that a k-mesh, which is shifted off Γ, lacks the crystal's symmetry. For 107 bulk crystals with that warning, the HSE06 gaps were within 0.1 eV of VASP's. Its effect on the slabs is untested.", "warnings": ["Nothing tests how far the two crystals would react in time, or whether this interface could be grown. Other faces, endings or oxygen contents can give very different values."], "caution": "Some of these results are doubtful; see the notes after them.", "substrate": {"formula": "SrAu2O4", "space_group": "I4_1/a", "lattice_lengths_A": [6.176, 6.176, 10.201], "face": "(100)", "cells_in_the_ending": 1, "outer_planes_before_relaxing": "AuO, O at 0.4 Å, O₂ at 0.8 Å, Sr₂Au₂ at 1.7 Å (the cut goes through a plane of Au₂O₂, and leaves it partly filled, with AuO)", "on_the_relaxed_bare_face": "each element's outermost atom lies at a depth of 0.0 Å for O, 0.3 Å for Au and 1.7 Å for Sr", "hse06_gap_eV": 3.13, "r2scan_rvv10_gap_without_spin_orbit_coupling_eV": 1.93, "spin_orbit_coupling_included": true, "bare_ionisation_energy_eV": 7.4, "bare_electron_affinity_eV": 4.27}, "film": {"formula": "Pt6Si5", "space_group": "P2_1/m", "lattice_lengths_A": [6.174, 3.518, 15.455], "face": "(001)", "cells_in_the_ending": 1, "outer_planes_before_relaxing": "Si, PtSi at 0.8 Å, Pt₂ at 2.5 Å", "on_the_relaxed_bare_face": "each element's outermost atom lies at a depth of 0.0 Å for Si and 0.6 Å for Pt", "note": "The lattice lengths are the unstrained crystal's, and the bare levels the strained film's.", "bare_work_function_eV": 4.95}, "fit": "3 cells of Pt₆Si₅(001) on 1 of SrAu₂O₄(100), with [100] along [010], in 63.0 Å² and 150 atoms; the film is strained by +0.0% and −3.4% in the plane and +1.6% along its normal", "values": {"electron_barrier_eV": 1.31, "hole_barrier_eV": 1.82, "work_of_separation_J_per_m2": 4.71, "shortest_distance_across_A": 1.62, "interface_dipole_eV": -0.63}, "standard_errors": {}, "definitions": {"electron_barrier_eV": "The substrate's conduction edge less the Fermi level.", "hole_barrier_eV": "The Fermi level less the substrate's valence edge.", "work_of_separation_J_per_m2": "The energy to part the interface into two relaxed slabs, with the film still strained.", "shortest_distance_across_A": "The shortest distance between an atom of the substrate and one of the film.", "interface_dipole_eV": "How far joining raises the film's levels against the substrate's, from where a common vacuum level puts them."}, "search": ["the learned potential PET-MAD, with D3's dispersion, relaxed 96 placings of 3 pairs of endings, and has a work of separation of 4.72 J/m² for this one", "SrAu₂O₄ ends, before relaxing and in one cell of its face, in AuO, O at 0.4 Å, O₂ at 0.8 Å, Sr₂Au₂ at 1.7 Å (the cut goes through a plane of Au₂O₂, and leaves it partly filled, with AuO)", "Pt₆Si₅ ends, before relaxing and in one cell of its face, in Si, PtSi at 0.8 Å, Pt₂ at 2.5 Å"], "other_endings": [], "bonding": "shortest distance across 1.62 Å (Si–O, the film's atom first); contacts within 1.17 times their covalent radii and 0.7 Å of both atoms' shortest: Si–O 11.1 per nm² at 1.62–1.72 Å, Pt–Au 4.8 per nm² at 2.57–2.86 Å, Pt–Sr 1.6 per nm² at 3.73 Å", "structure": {"cell_A": [[6.176, 0.0, 0.0], [0.0, 10.201, 0.0], [0.0, 0.0, 48.0]], "symbols": "O Au O O O Sr Sr Au Au O O O O Au Au O O O O Sr Sr Au Au O O O O Au Au O O O O Sr Sr Au Au O O O O Au Au O O O O Sr Sr Au Au O O O O Au Au O O O O Sr Sr Au Au O O O O Au Au O O O O Sr Sr Au Au O O O Au O Pt Si Pt Pt Si Pt Si Pt Si Pt Pt Si Si Pt Pt Si Si Pt Pt Si Pt Si Pt Si Pt Pt Si Pt Si Pt Si Pt Pt Si Si Pt Pt Si Si Pt Pt Si Pt Si Pt Si Pt Pt Si Pt Si Pt Si Pt Pt Si Si Pt Pt Si Si Pt Pt Si Pt Si", "substrate_atoms": 84, "positions_from_the_learned_potential_A": [[0.91, 8.0, 6.96], [6.03, 6.37, 7.19], [5.31, 4.56, 7.4], [4.33, 7.29, 7.61], [1.25, 0.52, 7.95], [6.11, 2.44, 8.56], [3.26, 5.22, 8.65], [1.55, 8.92, 8.6], [4.58, 8.95, 8.64], [4.75, 0.52, 9.53], [1.83, 7.11, 9.51], [1.0, 4.58, 9.9], [3.99, 3.06, 9.92], [3.02, 1.29, 10.12], [0.08, 6.35, 10.15], [5.34, 8.12, 10.39], [2.16, 9.7, 10.36], [1.28, 2.07, 10.75], [4.49, 5.6, 10.77], [3.09, 7.67, 11.69], [0.0, 0.02, 11.66], [4.64, 3.82, 11.67], [1.55, 3.82, 11.67], [1.75, 5.6, 12.6], [4.84, 2.05, 12.6], [4.01, 9.7, 13.02], [0.92, 8.15, 13.02], [0.0, 6.38, 13.22], [3.09, 1.28, 13.22], [2.17, 3.05, 13.43], [5.25, 4.6, 13.43], [4.43, 7.15, 13.85], [1.34, 0.5, 13.85], [0.0, 2.55, 14.77], [3.09, 5.1, 14.77], [1.54, 8.93, 14.77], [4.63, 8.93, 14.77], [4.84, 0.5, 15.69], [1.75, 7.15, 15.69], [0.92, 4.6, 16.11], [4.01, 3.05, 16.11], [3.09, 1.28, 16.31], [0.0, 6.38, 16.31], [5.25, 8.15, 16.52], [2.17, 9.7, 16.52], [1.34, 2.05, 16.93], [4.43, 5.6, 16.93], [3.09, 7.65, 17.86], [0.0, 0.0, 17.86], [4.63, 3.83, 17.86], [1.54, 3.83, 17.86], [1.75, 5.6, 18.78], [4.84, 2.05, 18.78], [4.01, 9.7, 19.2], [0.92, 8.15, 19.2], [0.0, 6.38, 19.4], [3.09, 1.28, 19.4], [2.17, 3.05, 19.6], [5.25, 4.6, 19.6], [4.43, 7.17, 20.03], [1.34, 0.48, 20.04], [6.14, 2.59, 20.87], [3.07, 5.06, 20.9], [1.56, 8.9, 20.96], [4.65, 8.94, 20.97], [4.86, 0.49, 21.93], [1.79, 7.13, 21.87], [0.8, 4.65, 22.13], [3.94, 2.96, 22.08], [3.08, 1.2, 22.45], [0.01, 6.42, 22.48], [5.29, 8.23, 22.79], [2.16, 9.61, 22.79], [1.27, 1.92, 22.92], [4.45, 5.67, 23.01], [3.13, 7.43, 23.9], [0.05, 0.13, 23.98], [4.41, 3.8, 24.0], [1.51, 3.64, 23.91], [1.83, 5.45, 24.91], [0.01, 1.61, 26.37], [6.11, 8.81, 26.33], [3.18, 1.89, 25.33], [1.45, 3.8, 26.83], [0.64, 5.48, 41.03], [5.24, 7.18, 41.04], [2.94, 7.19, 40.6], [4.66, 5.49, 39.02], [2.35, 5.49, 38.97], [0.77, 7.19, 38.66], [5.04, 7.19, 37.28], [3.48, 5.49, 36.46], [1.6, 7.19, 36.47], [5.22, 7.18, 34.87], [1.38, 5.48, 34.78], [3.73, 5.49, 33.95], [0.65, 7.2, 33.08], [4.54, 7.18, 32.1], [2.1, 5.5, 32.06], [5.94, 5.49, 31.06], [2.9, 7.2, 30.18], [5.15, 7.51, 29.36], [1.36, 5.56, 29.35], [5.4, 5.55, 28.19], [3.05, 7.04, 27.51], [2.37, 5.1, 26.39], [0.64, 2.08, 41.03], [5.24, 3.78, 41.04], [2.94, 3.79, 40.6], [4.66, 2.09, 39.02], [2.35, 2.09, 38.97], [0.77, 3.79, 38.66], [5.04, 3.79, 37.28], [3.48, 2.09, 36.46], [1.6, 3.79, 36.47], [5.22, 3.78, 34.87], [1.38, 2.08, 34.78], [3.73, 2.09, 33.95], [0.65, 3.8, 33.08], [4.52, 3.82, 32.02], [2.08, 2.11, 32.09], [5.94, 2.07, 31.06], [2.85, 3.77, 30.04], [5.09, 3.43, 29.23], [1.46, 1.96, 29.39], [4.82, 1.96, 27.3], [4.58, 4.24, 26.53], [1.43, 2.16, 27.05], [0.64, 8.88, 41.03], [5.24, 0.38, 41.04], [2.94, 0.39, 40.6], [4.66, 8.89, 39.02], [2.35, 8.89, 38.97], [0.77, 0.39, 38.66], [5.04, 0.39, 37.28], [3.48, 8.89, 36.46], [1.6, 0.39, 36.47], [5.22, 0.38, 34.87], [1.38, 8.88, 34.78], [3.73, 8.89, 33.95], [0.65, 0.4, 33.08], [4.51, 0.42, 32.13], [2.11, 8.9, 32.09], [5.98, 8.96, 31.13], [2.97, 0.36, 30.2], [5.19, 0.34, 29.31], [1.44, 8.93, 29.38], [4.79, 8.84, 27.43], [3.04, 0.31, 27.52], [1.48, 8.72, 27.04]], "relaxed_positions_A": [[0.91, 8.0, 6.96], [6.03, 6.37, 7.19], [5.31, 4.56, 7.4], [4.33, 7.29, 7.61], [1.25, 0.52, 7.95], [6.11, 2.44, 8.56], [3.26, 5.22, 8.65], [1.55, 8.92, 8.6], [4.58, 8.95, 8.64], [4.75, 0.52, 9.53], [1.83, 7.11, 9.51], [1.0, 4.58, 9.9], [3.99, 3.06, 9.92], [3.02, 1.29, 10.12], [0.08, 6.35, 10.15], [5.34, 8.12, 10.39], [2.16, 9.7, 10.36], [1.28, 2.07, 10.75], [4.49, 5.6, 10.77], [3.09, 7.67, 11.69], [0.0, 0.02, 11.66], [4.64, 3.82, 11.67], [1.55, 3.82, 11.67], [1.75, 5.6, 12.6], [4.84, 2.05, 12.6], [4.01, 9.7, 13.02], [0.92, 8.15, 13.02], [0.0, 6.38, 13.22], [3.09, 1.28, 13.22], [2.17, 3.05, 13.43], [5.25, 4.6, 13.43], [4.43, 7.15, 13.85], [1.34, 0.5, 13.85], [0.0, 2.55, 14.77], [3.09, 5.1, 14.77], [1.54, 8.93, 14.77], [4.63, 8.93, 14.77], [4.84, 0.5, 15.69], [1.75, 7.15, 15.69], [0.92, 4.6, 16.11], [4.01, 3.05, 16.11], [3.09, 1.28, 16.31], [0.0, 6.38, 16.31], [5.25, 8.15, 16.52], [2.17, 9.7, 16.52], [1.34, 2.05, 16.93], [4.43, 5.6, 16.93], [3.09, 7.65, 17.86], [0.0, 0.0, 17.86], [4.63, 3.83, 17.86], [1.54, 3.83, 17.86], [1.75, 5.6, 18.78], [4.84, 2.05, 18.78], [4.01, 9.7, 19.2], [0.92, 8.15, 19.2], [0.0, 6.38, 19.4], [3.09, 1.28, 19.4], [2.17, 3.05, 19.6], [5.25, 4.6, 19.6], [4.44, 7.18, 20.03], [1.35, 0.49, 20.03], [6.14, 2.6, 20.89], [3.06, 5.06, 20.9], [1.57, 8.91, 20.95], [4.66, 8.94, 20.96], [4.87, 0.5, 21.91], [1.79, 7.15, 21.86], [0.8, 4.67, 22.09], [3.93, 2.97, 22.09], [3.08, 1.22, 22.46], [0.01, 6.43, 22.44], [5.3, 8.24, 22.77], [2.18, 9.62, 22.78], [1.27, 1.94, 22.94], [4.45, 5.67, 22.94], [3.15, 7.44, 23.86], [0.05, 0.13, 23.94], [4.43, 3.83, 23.99], [1.5, 3.66, 23.93], [1.86, 5.47, 24.92], [0.07, 1.58, 26.4], [6.1, 8.79, 26.36], [3.26, 1.96, 25.38], [1.5, 3.81, 26.86], [0.64, 5.45, 41.07], [5.23, 7.15, 41.08], [2.93, 7.16, 40.64], [4.66, 5.46, 39.06], [2.35, 5.46, 39.01], [0.76, 7.16, 38.7], [5.03, 7.16, 37.32], [3.48, 5.46, 36.5], [1.6, 7.16, 36.51], [5.21, 7.15, 34.91], [1.37, 5.45, 34.82], [3.72, 5.46, 33.99], [0.64, 7.17, 33.12], [4.53, 7.16, 32.13], [2.1, 5.47, 32.12], [5.94, 5.47, 31.09], [2.89, 7.17, 30.2], [5.17, 7.43, 29.37], [1.38, 5.51, 29.4], [5.39, 5.46, 28.24], [3.0, 7.06, 27.57], [2.43, 5.11, 26.39], [0.64, 2.05, 41.07], [5.23, 3.75, 41.08], [2.93, 3.76, 40.64], [4.66, 2.06, 39.06], [2.35, 2.06, 39.01], [0.76, 3.76, 38.7], [5.03, 3.76, 37.32], [3.48, 2.06, 36.5], [1.6, 3.76, 36.51], [5.21, 3.75, 34.91], [1.37, 2.05, 34.82], [3.72, 2.06, 33.99], [0.64, 3.77, 33.12], [4.53, 3.79, 32.04], [2.08, 2.09, 32.13], [5.94, 2.03, 31.09], [2.86, 3.75, 30.05], [5.09, 3.36, 29.23], [1.45, 1.97, 29.42], [4.86, 1.89, 27.31], [4.62, 4.2, 26.53], [1.48, 2.17, 27.07], [0.64, 8.85, 41.07], [5.23, 0.35, 41.08], [2.93, 0.36, 40.64], [4.66, 8.86, 39.06], [2.35, 8.86, 39.01], [0.76, 0.36, 38.7], [5.03, 0.36, 37.32], [3.48, 8.86, 36.5], [1.6, 0.36, 36.51], [5.21, 0.35, 34.91], [1.37, 8.85, 34.82], [3.72, 8.86, 33.99], [0.64, 0.37, 33.12], [4.51, 0.39, 32.16], [2.09, 8.86, 32.12], [5.95, 8.93, 31.14], [2.95, 0.37, 30.23], [5.17, 0.33, 29.32], [1.45, 8.92, 29.42], [4.79, 8.81, 27.48], [3.04, 0.27, 27.53], [1.45, 8.7, 27.07]], "largest_force_eV_per_A": 0.032}, "notes_on_the_results": {"warnings": ["The slab of SrAu₂O₄ carries a field, by which its levels are put 0.18 eV lower at the interface than in its middle. The values are less sure for that.", "Alone, the slab of SrAu₂O₄ has states deep in its gap, as a face that isn't fully reconstructed does. Its bare levels, the dipole and the work may therefore be far from a real surface's, and so may the line-up where the crystals hardly bond.", "The joined cell has rearranged, moving an atom of O in SrAu₂O₄ by 2.5 Å and an atom of Pt in Pt₆Si₅ by 2.0 Å, and another search could end elsewhere.", "The crystals have begun to react or mix, and the values include that. These atoms have lost at least half of their shortest bonds to their own crystal, and are bonded to the other: 3 O of SrAu₂O₄ (from Au to Si) and 1 Au of SrAu₂O₄ (from O to Si)."]}, "run_times": ["structure search with the learned potential PET-MAD and D3 (150 atoms): 1,549 s on 16 vCPUs (AMD EPYC).", "r²SCAN+rVV10 potentials and edges of a bulk crystal in our DFT code (14 atoms): 7 s on 16 vCPUs (AMD EPYC).", "HSE06 band edges of a bulk crystal in our DFT code (14 atoms): 14 s on 16 vCPUs (AMD EPYC).", "r²SCAN+rVV10 relaxation of a slab in our DFT code, 3 runs (66 to 150 atoms): 111 to 680 s each on 16 vCPUs (AMD EPYC, Intel Xeon).", "r²SCAN+rVV10 single point of a slab in our DFT code, 3 runs (66 to 150 atoms): 90 to 519 s each on 16 vCPUs (AMD EPYC, Intel Xeon)."]}